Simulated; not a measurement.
{"formula": "Fr2CoMnS4", "space_group": "Fddd", "property": "magnetic ground state among collinear orders", "method": {"name": "r²SCAN+rVV10", "program": "dft", "known_error": "On insulators without a U in our tests, it told rightly whether a magnet has a net moment or is an antiferromagnet in 124 of 135, missed measured ordered moments by 0.4 μB on average, and gave an order to 9 of 22 that really have none."}, "notes": ["The moments are spins alone, and a site's is that within a sphere whose radius is about 0.4 of its atom's shortest bond.", "The values with spin–orbit coupling rest on a further run, with no atom moved and the spins started along c. All the others leave it out.", "Nearly all the compounds of Fr from which the hull is built are copies of like elements' compounds, so a missing competing phase is likelier than usual.", "r²SCAN's large moments can open a gap in a chalcogenide or pnictide of Fe, Co or Ni that is really a metal, as FeSe is, though a real gap may also be over twice as wide."], "caution": "Some of these results are doubtful; see the notes after them.", "values": {"magnetic_order": "ferrimagnetic", "kind_of_order_is_decided_in_this_method": true, "net_moment_μB_per_formula_unit": 0.0, "site_moments_μB": {"Co": 2.39, "Mn": -3.11, "S": 0.15}, "with_spin_orbit": {"sizes_of_spin_moments_μB": {"Co": 2.39, "Mn": 3.11, "S": 0.15}}, "without_it_on_the_same_k_points": {"sizes_of_spin_moments_μB": {"Co": 2.39, "Mn": 3.11, "S": 0.15}}, "list_of_orders": [{"order": "the ground state's order (spins opposed in all of the Co–Mn pairs at 2.70 Å, all at 7.11 Å and none of the Co–Co pairs at 7.22 Å)", "energy_meV_per_magnetic_atom": -349}, {"order": "spins opposed in all of the Co–Mn pairs at 2.70 Å, all at 7.11 Å and half of the Co–Co pairs at 7.22 Å", "energy_meV_per_magnetic_atom": -347}, {"order": "spins opposed in all of the Co–Mn pairs at 2.70 Å, all at 7.11 Å and all of the Co–Co pairs at 7.22 Å", "energy_meV_per_magnetic_atom": -346}, {"order": "parallel spins", "energy_meV_per_magnetic_atom": 0}]}, "structure": {"origin_choice": 2, "cell": {"a": 5.395, "b": 14.219, "c": 24.546}, "sites": [["Fr", "16g", 0.125, 0.125, 0.448], ["Co", "8a", 0.125, 0.125, 0.125], ["Mn", "8b", 0.125, 0.125, 0.625], ["S", "32h", 0.1292, 0.2869, 0.9254]], "relaxed_in": "r²SCAN+rVV10", "starting_structure": "a guess, made by putting other elements into another crystal's structure, with its cell estimated from like compounds, by learned potentials and a fit to DFT's volumes"}, "ground_state": {"method": "r²SCAN+rVV10", "program": "dft", "energy_above_hull_meV_per_atom": 0}, "notes_on_the_results": {"notes": ["By their coarse meshes of k-points, the list's energies can be several meV off.", "Spins are opposed in all of the Co–Mn pairs at 2.70 Å.", "This is the lowest state found from 22 collinear starts. The list's distances and energies, per Co or Mn atom, are from rougher runs with fewer k-points, on one structure close to the final one. With the two compared states relaxed and with the full k-points, this state lies 264 meV per Co or Mn atom below parallel spins. The list leaves out further states, from −176 up."]}}